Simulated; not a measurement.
{"material": "I4₁/a CaMoO₄(112) on F-43m BeS(110)", "family": "junctions of semiconductors and insulators", "design": {"substrate": "BeS", "film": "CaMoO4", "fit": 1}, "method": "One abrupt interface between two stoichiometric slabs in vacuum, at 0 K, with the film strained to the substrate. Each crystal was relaxed beforehand in r²SCAN+rVV10 in VASP. The learned potential PET-MAD ranked its faces and endings, and with D3 chose the arrangement, and but for a ferromagnet set the film's thinning and inner displacements and each slab's far face, which DFT holds as they are. r²SCAN+rVV10 in our DFT code (PAW, 480 eV, dipole correction) relaxed up to 6 Å on each side of the interface, and the same atoms of each slab alone, for up to three pairs of endings. The values are those of the pair with the highest work of separation less what its two cuts cost in the potential. Band edges are those of the unstrained bulk crystals in HSE06, plus any spin–orbit shift from r²SCAN in VASP, lined up by the atoms' potentials in each slab's middle, and followed to the interface along any field there.", "check_against_measurements": {"summary": "The valence offsets were compared with published measurements on 103 pairs, whatever face was measured, and the conduction offsets on 40, many of them derived from measured gaps. They were 0.91 and 0.93 eV off (root mean square). Half of the valence offsets were within 0.38 eV, but 19 missed by over 1 eV, and the worst by 3.9 eV. Sorted afterwards, those with a face that is said to be made neutral by a partly filled plane, or with a warning of a field, did no better than predicting no change, and those with a gap of over 6 eV were about 1.2 eV off. The work and the dipole are unchecked. About a fifth of the library was added after this comparison: most of its magnets, ordered alloys and semimetals, every crystal of over 24 atoms, and those with Pr, Nd or a noble gas.", "properties": {"valence offset": {"bar": "missed, with a mean error in a change of 0.92 eV, against a bar of 0.35 and 1.76 for predicting no change", "least_change_taken_as_resolved": "0.95 eV"}, "conduction offset": {"bar": "missed, with a mean error in a change of 0.70 eV, against a bar of 0.35 and 1.42 for predicting no change", "least_change_taken_as_resolved": "0.95 eV"}}}, "known_limit": "Our DFT code often warns that a k-mesh, which is shifted off Γ, lacks the crystal's symmetry. For 107 bulk crystals with that warning, the HSE06 gaps were within 0.1 eV of VASP's. Its effect on the slabs is untested.", "warnings": ["Nothing tests whether the two crystals would react, or whether this interface could be grown. Other faces, endings or oxygen contents can give very different values."], "caution": "Some of these results are doubtful; see the notes after them.", "substrate": {"formula": "BeS", "space_group": "F-43m", "lattice_lengths_A": [4.865, 4.865, 4.865], "face": "(110)", "cells_in_the_ending": 1, "outer_planes_before_relaxing": "BeS, BeS at 1.7 Å", "hse06_gap_eV": 4.08, "spin_orbit_coupling_included": false, "bare_ionisation_energy_eV": 7.18, "bare_electron_affinity_eV": 3.1}, "film": {"formula": "CaMoO4", "space_group": "I4_1/a", "lattice_lengths_A": [5.209, 5.209, 11.305], "face": "(112)", "cells_in_the_ending": 1, "outer_planes_before_relaxing": "O, O₂ at 1.0 Å, Ca₂Mo₂O at 1.7 Å, O at 2.0 Å", "hse06_gap_eV": 4.82, "spin_orbit_coupling_included": true, "bare_ionisation_energy_eV": 8.47, "bare_electron_affinity_eV": 3.65}, "fit": "2 cells of CaMoO₄(112) on 6 of BeS(110), with [11-1] along [1-10], in 100.4 Å² and 276 atoms; the film is strained by +2.0% and −0.9% in the plane and −0.1% along its normal", "values": {"valence_offset_eV": -2.4, "conduction_offset_eV": -1.66, "work_of_separation_J_per_m2": 0.67, "shortest_distance_across_A": 1.57, "interface_dipole_eV": -1.1, "alignment": "staggered (type II), with the lower conduction edge in CaMoO₄ and the higher valence edge in BeS"}, "standard_errors": {}, "definitions": {"valence_offset_eV": "The film's valence edge less the substrate's.", "conduction_offset_eV": "The film's conduction edge less the substrate's.", "work_of_separation_J_per_m2": "The energy to part the interface into two relaxed slabs, with the film still strained.", "shortest_distance_across_A": "The shortest distance between an atom of the substrate and one of the film.", "interface_dipole_eV": "How far joining raises the film's levels against the substrate's, from where a common vacuum level puts them."}, "search": ["the learned potential PET-MAD, with D3's dispersion, relaxed 32 placings, and has a work of separation of 0.74 J/m² for this one", "BeS ends, before relaxing and in one cell of its face, in BeS, BeS at 1.7 Å", "CaMoO₄ ends, before relaxing and in one cell of its face, in O, O₂ at 1.0 Å, Ca₂Mo₂O at 1.7 Å, O at 2.0 Å"], "other_endings": [], "bonding": "shortest distance across 1.57 Å (O–Be, the film's atom first); contacts within 1.17 times their covalent radii and 0.7 Å of both atoms' shortest: O–Be 4.0 per nm² at 1.57–1.68 Å, Mo–S 2.0 per nm² at 2.55–2.85 Å, Ca–S 4.0 per nm² at 2.80–3.14 Å", "structure": {"cell_A": [[6.88, 0.0, 0.0], [0.0, 14.594, 0.0], [0.0, 0.0, 50.4]], "symbols": "Be S Be S Be S Be S Be S Be S Be S Be S Be S Be S Be S Be S Be S Be S Be S Be S Be S Be S Be S Be S Be S Be S Be S Be S Be S Be S Be S Be S Be S Be S Be S Be S Be S Be S Be S Be S Be S Be S Be S Be S Be S Be S Be S Be S Be S Be S Be S Be S Be S Be S Be S Be S Be S Be S Be S Be S Be S Be S Be S Be S Be S Be S Be S Be S Be S Be S O O O O Ca Ca Mo Mo O O O O O O O O Ca Ca Mo Mo O O O O O O O O Ca Ca Mo Mo O O O O O O O O Ca Ca Mo Mo O O O O O O O O Ca Ca Mo Mo O O O O O O O O Ca Ca Mo Mo O O O O O O O O Ca Ca Mo Mo O O O O O O O O Ca Ca Mo Mo O O O O O O O O Ca Ca Mo Mo O O O O O O O O Ca Ca Mo Mo O O O O O O O O Ca Ca Mo Mo O O O O O O O O Ca Ca Mo Mo O O O O", "substrate_atoms": 132, "positions_from_the_learned_potential_A": [[6.88, 14.26, 7.14], [1.72, 3.59, 6.65], [1.72, 2.43, 8.4], [0.0, 1.22, 8.46], [0.0, 14.59, 10.19], [1.72, 3.64, 10.16], [1.72, 2.43, 11.88], [0.0, 1.22, 11.88], [0.0, 0.0, 13.6], [1.72, 3.65, 13.6], [1.72, 2.43, 15.32], [0.0, 1.22, 15.32], [0.0, 0.0, 17.04], [1.72, 3.65, 17.04], [1.72, 2.43, 18.76], [0.0, 1.22, 18.76], [6.87, 14.57, 20.46], [1.72, 3.65, 20.44], [1.71, 2.46, 22.16], [6.87, 1.22, 22.18], [6.79, 14.27, 23.52], [1.74, 3.71, 23.79], [6.88, 4.53, 7.14], [1.72, 8.45, 6.65], [1.72, 7.3, 8.4], [0.0, 6.08, 8.46], [0.0, 4.86, 10.19], [1.72, 8.51, 10.16], [1.72, 7.3, 11.88], [0.0, 6.08, 11.88], [0.0, 4.86, 13.6], [1.72, 8.51, 13.6], [1.72, 7.3, 15.32], [0.0, 6.08, 15.32], [0.0, 4.86, 17.04], [1.72, 8.51, 17.04], [1.72, 7.3, 18.76], [0.0, 6.08, 18.76], [0.01, 4.85, 20.43], [1.72, 8.53, 20.44], [1.8, 7.3, 22.15], [0.03, 6.12, 22.1], [0.04, 4.59, 23.37], [1.88, 8.45, 23.8], [6.88, 9.39, 7.14], [1.72, 13.32, 6.65], [1.72, 12.16, 8.4], [0.0, 10.95, 8.46], [0.0, 9.73, 10.19], [1.72, 13.37, 10.16], [1.72, 12.16, 11.88], [0.0, 10.95, 11.88], [0.0, 9.73, 13.6], [1.72, 13.38, 13.6], [1.72, 12.16, 15.32], [0.0, 10.95, 15.32], [0.0, 9.73, 17.04], [1.72, 13.38, 17.04], [1.72, 12.16, 18.76], [0.0, 10.95, 18.76], [6.87, 9.75, 20.53], [1.71, 13.36, 20.48], [1.71, 12.1, 22.21], [6.85, 10.94, 22.29], [0.18, 9.59, 24.01], [1.62, 13.26, 23.93], [3.44, 14.26, 7.14], [5.16, 3.59, 6.65], [5.16, 2.43, 8.4], [3.44, 1.22, 8.46], [3.44, 14.59, 10.19], [5.16, 3.64, 10.16], [5.16, 2.43, 11.88], [3.44, 1.22, 11.88], [3.44, 0.0, 13.6], [5.16, 3.65, 13.6], [5.16, 2.43, 15.32], [3.44, 1.22, 15.32], [3.44, 0.0, 17.04], [5.16, 3.65, 17.04], [5.16, 2.43, 18.76], [3.44, 1.22, 18.76], [3.42, 14.58, 20.5], [5.16, 3.62, 20.49], [5.1, 2.33, 22.17], [3.36, 1.21, 22.24], [3.17, 0.09, 24.07], [5.16, 3.64, 23.82], [3.44, 4.53, 7.14], [5.16, 8.45, 6.65], [5.16, 7.3, 8.4], [3.44, 6.08, 8.46], [3.44, 4.86, 10.19], [5.16, 8.51, 10.16], [5.16, 7.3, 11.88], [3.44, 6.08, 11.88], [3.44, 4.86, 13.6], [5.16, 8.51, 13.6], [5.16, 7.3, 15.32], [3.44, 6.08, 15.32], [3.44, 4.86, 17.04], [5.16, 8.51, 17.04], [5.16, 7.3, 18.76], [3.44, 6.08, 18.76], [3.45, 4.87, 20.48], [5.17, 8.53, 20.46], [5.19, 7.32, 22.19], [3.5, 6.1, 22.16], [3.44, 4.92, 23.91], [5.31, 8.36, 23.94], [3.44, 9.39, 7.14], [5.16, 13.32, 6.65], [5.16, 12.16, 8.4], [3.44, 10.95, 8.46], [3.44, 9.73, 10.19], [5.16, 13.37, 10.16], [5.16, 12.16, 11.88], [3.44, 10.95, 11.88], [3.44, 9.73, 13.6], [5.16, 13.38, 13.6], [5.16, 12.16, 15.32], [3.44, 10.95, 15.32], [3.44, 9.73, 17.04], [5.16, 13.38, 17.04], [5.16, 12.16, 18.76], [3.44, 10.95, 18.76], [3.45, 9.73, 20.47], [5.15, 13.38, 20.49], [5.11, 12.17, 22.26], [3.45, 10.94, 22.16], [3.64, 9.62, 23.83], [5.01, 13.48, 23.97], [5.05, 12.62, 43.75], [1.88, 12.89, 42.88], [6.6, 7.43, 42.66], [2.36, 8.49, 42.45], [4.73, 8.67, 41.89], [1.53, 10.73, 41.93], [4.86, 12.39, 42.08], [1.34, 7.05, 42.09], [3.87, 10.88, 41.92], [6.47, 11.97, 41.38], [4.15, 13.85, 41.28], [0.01, 9.22, 40.71], [1.37, 14.01, 40.32], [4.02, 9.15, 39.74], [1.85, 10.99, 39.65], [4.46, 12.03, 39.2], [0.0, 12.46, 38.99], [3.41, 6.94, 38.98], [0.02, 8.8, 38.98], [3.43, 10.62, 38.93], [5.87, 7.37, 38.78], [1.62, 8.48, 38.26], [6.26, 10.23, 38.15], [2.08, 12.75, 37.64], [3.42, 10.28, 37.19], [6.11, 12.83, 36.68], [3.85, 7.29, 36.58], [6.5, 8.37, 36.11], [2.05, 8.78, 35.87], [5.49, 10.61, 35.88], [2.09, 12.42, 35.89], [5.46, 6.96, 35.86], [1.04, 11.01, 35.64], [3.69, 12.1, 35.17], [1.43, 13.85, 35.07], [4.13, 9.11, 34.55], [5.47, 13.93, 34.11], [1.28, 9.19, 33.6], [5.9, 10.94, 33.49], [1.67, 12.02, 33.03], [4.1, 12.43, 32.79], [0.66, 6.96, 32.79], [4.14, 8.78, 32.8], [0.63, 10.61, 32.78], [3.09, 7.36, 32.56], [5.74, 8.45, 32.09], [3.48, 10.2, 31.98], [6.18, 12.75, 31.47], [0.64, 10.28, 31.03], [3.32, 12.87, 30.4], [1.11, 7.3, 30.36], [3.69, 8.4, 29.87], [6.1, 8.76, 29.69], [2.63, 10.59, 29.77], [6.13, 12.45, 29.72], [2.72, 6.92, 29.72], [5.13, 11.01, 29.47], [0.84, 12.14, 29.0], [5.56, 13.93, 28.9], [1.04, 9.26, 28.23], [2.71, 14.0, 27.82], [5.31, 9.2, 27.33], [3.02, 11.17, 27.55], [5.6, 12.03, 26.82], [1.08, 12.23, 26.63], [4.77, 7.02, 26.55], [1.23, 8.72, 26.54], [4.48, 10.64, 26.7], [0.4, 7.16, 26.4], [2.97, 8.61, 26.46], [0.5, 10.13, 25.55], [3.94, 10.64, 25.03], [5.05, 5.32, 43.75], [1.88, 5.59, 42.88], [6.6, 0.13, 42.66], [2.36, 1.2, 42.45], [4.73, 1.37, 41.89], [1.53, 3.43, 41.93], [4.86, 5.09, 42.08], [1.34, 14.35, 42.09], [3.87, 3.59, 41.92], [6.47, 4.68, 41.38], [4.15, 6.55, 41.28], [0.01, 1.93, 40.71], [1.37, 6.71, 40.32], [4.02, 1.85, 39.74], [1.85, 3.7, 39.65], [4.46, 4.73, 39.2], [0.0, 5.17, 38.99], [3.41, 14.23, 38.98], [0.02, 1.5, 38.98], [3.43, 3.32, 38.93], [5.87, 0.07, 38.78], [1.62, 1.18, 38.26], [6.26, 2.93, 38.15], [2.08, 5.46, 37.64], [3.42, 2.98, 37.19], [6.11, 5.54, 36.68], [3.85, 14.58, 36.58], [6.5, 1.08, 36.11], [2.05, 1.48, 35.87], [5.49, 3.31, 35.88], [2.09, 5.13, 35.89], [5.46, 14.26, 35.86], [1.04, 3.72, 35.64], [3.69, 4.8, 35.17], [1.43, 6.55, 35.07], [4.13, 1.81, 34.55], [5.47, 6.63, 34.11], [1.28, 1.89, 33.6], [5.9, 3.64, 33.49], [1.67, 4.72, 33.03], [4.1, 5.13, 32.79], [0.66, 14.26, 32.79], [4.14, 1.48, 32.8], [0.63, 3.31, 32.78], [3.09, 0.07, 32.56], [5.74, 1.16, 32.09], [3.48, 2.9, 31.98], [6.18, 5.46, 31.47], [0.64, 2.98, 31.03], [3.36, 5.48, 30.55], [1.12, 14.57, 30.46], [3.76, 1.08, 29.91], [6.21, 1.47, 29.81], [2.75, 3.29, 29.74], [6.19, 5.08, 29.72], [2.67, 14.31, 29.62], [5.21, 3.63, 29.47], [0.91, 4.75, 29.02], [5.54, 6.52, 28.9], [1.5, 1.58, 28.49], [2.73, 6.5, 28.01], [5.14, 2.04, 26.5], [3.2, 3.61, 27.42], [5.87, 4.73, 26.86], [1.45, 5.0, 26.67], [4.82, 14.3, 26.66], [1.52, 1.17, 26.72], [4.59, 3.69, 26.3], [0.29, 14.52, 26.46], [2.91, 0.79, 25.51], [0.84, 2.63, 26.16], [3.58, 5.26, 25.42]], "relaxed_positions_A": [[6.88, 14.26, 7.14], [1.72, 3.59, 6.65], [1.72, 2.43, 8.4], [0.0, 1.22, 8.46], [0.0, 14.59, 10.19], [1.72, 3.64, 10.16], [1.72, 2.43, 11.88], [0.0, 1.22, 11.88], [0.0, 0.0, 13.6], [1.72, 3.65, 13.6], [1.72, 2.43, 15.32], [0.0, 1.22, 15.32], [0.0, 0.0, 17.04], [1.72, 3.65, 17.04], [1.72, 2.43, 18.76], [0.0, 1.22, 18.76], [6.88, 14.57, 20.45], [1.72, 3.65, 20.45], [1.71, 2.46, 22.17], [6.87, 1.21, 22.19], [6.8, 14.29, 23.55], [1.73, 3.71, 23.84], [6.88, 4.53, 7.14], [1.72, 8.45, 6.65], [1.72, 7.3, 8.4], [0.0, 6.08, 8.46], [0.0, 4.86, 10.19], [1.72, 8.51, 10.16], [1.72, 7.3, 11.88], [0.0, 6.08, 11.88], [0.0, 4.86, 13.6], [1.72, 8.51, 13.6], [1.72, 7.3, 15.32], [0.0, 6.08, 15.32], [0.0, 4.86, 17.04], [1.72, 8.51, 17.04], [1.72, 7.3, 18.76], [0.0, 6.08, 18.76], [0.0, 4.85, 20.43], [1.72, 8.53, 20.46], [1.79, 7.3, 22.16], [0.03, 6.11, 22.12], [0.03, 4.59, 23.4], [1.87, 8.46, 23.82], [6.88, 9.39, 7.14], [1.72, 13.32, 6.65], [1.72, 12.16, 8.4], [0.0, 10.95, 8.46], [0.0, 9.73, 10.19], [1.72, 13.37, 10.16], [1.72, 12.16, 11.88], [0.0, 10.95, 11.88], [0.0, 9.73, 13.6], [1.72, 13.38, 13.6], [1.72, 12.16, 15.32], [0.0, 10.95, 15.32], [0.0, 9.73, 17.04], [1.72, 13.38, 17.04], [1.72, 12.16, 18.76], [0.0, 10.95, 18.76], [6.88, 9.75, 20.53], [1.71, 13.36, 20.49], [1.71, 12.11, 22.23], [6.86, 10.94, 22.3], [0.17, 9.61, 24.02], [1.63, 13.28, 23.96], [3.44, 14.26, 7.14], [5.16, 3.59, 6.65], [5.16, 2.43, 8.4], [3.44, 1.22, 8.46], [3.44, 14.59, 10.19], [5.16, 3.64, 10.16], [5.16, 2.43, 11.88], [3.44, 1.22, 11.88], [3.44, 0.0, 13.6], [5.16, 3.65, 13.6], [5.16, 2.43, 15.32], [3.44, 1.22, 15.32], [3.44, 0.0, 17.04], [5.16, 3.65, 17.04], [5.16, 2.43, 18.76], [3.44, 1.22, 18.76], [3.42, 14.58, 20.5], [5.16, 3.62, 20.5], [5.1, 2.32, 22.18], [3.36, 1.21, 22.25], [3.18, 0.1, 24.08], [5.16, 3.62, 23.85], [3.44, 4.53, 7.14], [5.16, 8.45, 6.65], [5.16, 7.3, 8.4], [3.44, 6.08, 8.46], [3.44, 4.86, 10.19], [5.16, 8.51, 10.16], [5.16, 7.3, 11.88], [3.44, 6.08, 11.88], [3.44, 4.86, 13.6], [5.16, 8.51, 13.6], [5.16, 7.3, 15.32], [3.44, 6.08, 15.32], [3.44, 4.86, 17.04], [5.16, 8.51, 17.04], [5.16, 7.3, 18.76], [3.44, 6.08, 18.76], [3.45, 4.87, 20.49], [5.17, 8.52, 20.47], [5.19, 7.32, 22.2], [3.49, 6.1, 22.18], [3.44, 4.93, 23.92], [5.3, 8.37, 23.96], [3.44, 9.39, 7.14], [5.16, 13.32, 6.65], [5.16, 12.16, 8.4], [3.44, 10.95, 8.46], [3.44, 9.73, 10.19], [5.16, 13.37, 10.16], [5.16, 12.16, 11.88], [3.44, 10.95, 11.88], [3.44, 9.73, 13.6], [5.16, 13.38, 13.6], [5.16, 12.16, 15.32], [3.44, 10.95, 15.32], [3.44, 9.73, 17.04], [5.16, 13.38, 17.04], [5.16, 12.16, 18.76], [3.44, 10.95, 18.76], [3.45, 9.73, 20.47], [5.15, 13.38, 20.5], [5.12, 12.18, 22.26], [3.46, 10.94, 22.17], [3.65, 9.64, 23.84], [5.02, 13.49, 24.01], [5.04, 12.65, 43.75], [1.87, 12.92, 42.89], [6.59, 7.46, 42.66], [2.35, 8.53, 42.46], [4.72, 8.7, 41.9], [1.52, 10.76, 41.94], [4.85, 12.42, 42.09], [1.33, 7.09, 42.1], [3.86, 10.92, 41.93], [6.46, 12.01, 41.39], [4.14, 13.88, 41.29], [-0.0, 9.26, 40.71], [1.36, 14.04, 40.33], [4.01, 9.18, 39.74], [1.84, 11.03, 39.66], [4.45, 12.06, 39.21], [-0.01, 12.5, 39.0], [3.4, 6.97, 38.99], [0.02, 8.83, 38.99], [3.42, 10.65, 38.94], [5.86, 7.4, 38.78], [1.61, 8.51, 38.26], [6.25, 10.26, 38.16], [2.07, 12.79, 37.65], [3.41, 10.31, 37.2], [6.1, 12.87, 36.69], [3.84, 7.32, 36.58], [6.49, 8.41, 36.12], [2.04, 8.81, 35.88], [5.48, 10.64, 35.88], [2.08, 12.46, 35.89], [5.45, 7.0, 35.87], [1.03, 11.05, 35.65], [3.68, 12.13, 35.18], [1.42, 13.88, 35.07], [4.12, 9.14, 34.56], [5.46, 13.96, 34.12], [1.27, 9.22, 33.61], [5.89, 10.97, 33.5], [1.66, 12.05, 33.04], [4.09, 12.46, 32.79], [0.65, 6.99, 32.8], [4.13, 8.81, 32.81], [0.62, 10.64, 32.79], [3.09, 7.4, 32.57], [5.73, 8.49, 32.1], [3.47, 10.23, 31.99], [6.17, 12.79, 31.48], [0.63, 10.31, 31.03], [3.3, 12.9, 30.42], [1.1, 7.32, 30.37], [3.68, 8.43, 29.91], [6.09, 8.8, 29.68], [2.62, 10.63, 29.76], [6.12, 12.48, 29.72], [2.72, 6.94, 29.74], [5.12, 11.03, 29.49], [0.83, 12.18, 29.02], [5.54, 13.96, 28.91], [1.04, 9.3, 28.26], [2.71, 14.02, 27.83], [5.31, 9.21, 27.36], [3.01, 11.2, 27.56], [5.6, 12.05, 26.87], [1.07, 12.24, 26.62], [4.77, 7.04, 26.56], [1.23, 8.74, 26.58], [4.49, 10.66, 26.73], [0.41, 7.18, 26.44], [2.96, 8.63, 26.49], [0.51, 10.15, 25.58], [3.96, 10.66, 25.05], [5.04, 5.35, 43.75], [1.87, 5.62, 42.89], [6.59, 0.16, 42.66], [2.35, 1.23, 42.46], [4.72, 1.4, 41.9], [1.52, 3.46, 41.94], [4.85, 5.12, 42.09], [1.33, 14.38, 42.1], [3.86, 3.62, 41.93], [6.46, 4.71, 41.39], [4.14, 6.58, 41.29], [-0.0, 1.96, 40.71], [1.36, 6.74, 40.33], [4.01, 1.89, 39.74], [1.84, 3.73, 39.66], [4.45, 4.77, 39.21], [-0.01, 5.2, 39.0], [3.4, 14.27, 38.99], [0.02, 1.53, 38.99], [3.42, 3.35, 38.94], [5.86, 0.1, 38.78], [1.61, 1.21, 38.26], [6.25, 2.97, 38.16], [2.07, 5.49, 37.65], [3.41, 3.01, 37.2], [6.1, 5.57, 36.69], [3.84, 14.62, 36.58], [6.49, 1.11, 36.12], [2.04, 1.52, 35.88], [5.48, 3.34, 35.88], [2.08, 5.16, 35.89], [5.45, 14.29, 35.87], [1.03, 3.75, 35.65], [3.68, 4.84, 35.18], [1.42, 6.59, 35.07], [4.12, 1.84, 34.56], [5.46, 6.66, 34.12], [1.27, 1.92, 33.61], [5.89, 3.67, 33.5], [1.66, 4.76, 33.04], [4.09, 5.16, 32.79], [0.65, 14.29, 32.8], [4.13, 1.51, 32.81], [0.62, 3.35, 32.79], [3.09, 0.1, 32.57], [5.73, 1.19, 32.1], [3.47, 2.94, 31.99], [6.17, 5.49, 31.48], [0.63, 3.01, 31.03], [3.35, 5.5, 30.58], [1.1, 14.6, 30.49], [3.77, 1.1, 29.95], [6.22, 1.5, 29.79], [2.76, 3.32, 29.74], [6.19, 5.12, 29.73], [2.65, 14.36, 29.63], [5.21, 3.65, 29.5], [0.92, 4.78, 29.04], [5.52, 6.54, 28.92], [1.55, 1.59, 28.53], [2.73, 6.54, 28.03], [5.15, 2.07, 26.59], [3.22, 3.67, 27.46], [5.88, 4.76, 26.9], [1.46, 5.02, 26.68], [4.83, 14.33, 26.66], [1.54, 1.17, 26.75], [4.6, 3.71, 26.34], [0.29, 14.54, 26.49], [2.93, 0.82, 25.53], [0.86, 2.64, 26.23], [3.6, 5.26, 25.45]], "largest_force_eV_per_A": 0.076}, "notes_on_the_results": {"warnings": ["The interface has rearranged, moving an atom of O in CaMoO₄ by 2.6 Å. The work includes that, and another search could end elsewhere."]}, "run_times": ["structure search with the learned potential PET-MAD and D3 (276 atoms): 946 s on 16 vCPUs (AMD EPYC).", "r²SCAN+rVV10 potentials and edges of a bulk crystal in our DFT code, 2 runs (2 to 12 atoms): 4 to 6 s each on 16 vCPUs (AMD EPYC).", "HSE06 band edges of a bulk crystal in our DFT code, 2 runs (2 to 12 atoms): 6 to 10 s each on 16 vCPUs (AMD EPYC).", "r²SCAN+rVV10 relaxation of a slab in our DFT code, 3 runs (132 to 276 atoms): 85 to 2,149 s each on 16 vCPUs (AMD EPYC, Intel Xeon).", "r²SCAN+rVV10 single point of a slab in our DFT code, 3 runs (132 to 276 atoms): 37 to 311 s each on 16 vCPUs (AMD EPYC)."]}